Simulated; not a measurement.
{"series": "Pairs of an interstitial F with a defect on a site of Ca in fluorite-type CaF2, at the charge +1", "what_changes": "the partner", "about": "These values are gathered from the members' own records, and the series may have further members that aren't given here. A pair of members is compared in the methods that have both. The methods disagree on it if two put it in opposite orders, each by more than any stated margin, and it's otherwise too close to tell if one is within that margin. Signs are counted likewise. A percentage is null where the mean size is within the margin. Agreement between methods doesn't show that they're right.", "quantities": [{"quantity": "the relaxation volume with the Fermi level tied to the conduction band's edge, in Å³", "methods_and_checks": ["Plane-wave PAW DFT, from supercells' stresses, with each method on its own lattice. Against measurements, and as a share of their mean size, HSE06 missed the volumes of 12 dopants in Si, Ge, GaAs and diamond by 20% on average, the pressure shifts of 16 levels in Si, Ge, GaAs and InP by 19%, and the traceless dipoles of 6 defects in Si and diamond by 26%, with every clear sign right. Most of those levels' shifts are largely the band's own. No other host was checked, and so no oxide or nitride."], "members": [{"member": "La on a site of Ca", "HSE06": 29.0, "DD-r²SCAN": 27.6, "r²SCAN": 26.9}, {"member": "Na on a site of Ca", "HSE06": 28.1, "DD-r²SCAN": 26.5, "r²SCAN": 25.0}, {"member": "Y on a site of Ca", "HSE06": 19.0, "DD-r²SCAN": 17.5, "r²SCAN": 17.0}], "agreement": {"margin": 0.7, "all methods": {"on_each_member's_sign": {"agree": 3, "disagree": 0}, "on_each_pair's_order": {"agree": 3, "disagree": 0}}, "DD-r²SCAN against HSE06": {"on_each_member's_sign": {"agree": 3, "disagree": 0}, "on_each_pair's_order": {"agree": 3, "disagree": 0}, "mean_difference": -1.5, "mean_absolute_difference_as_percent_of_the_mean_size": 5.9, "mean_absolute_difference_in_changes_between_members_as_percent_of_their_mean_size": 2.0}, "r²SCAN against HSE06": {"on_each_member's_sign": {"agree": 3, "disagree": 0}, "on_each_pair's_order": {"agree": 3, "disagree": 0}, "mean_difference": -2.4, "mean_absolute_difference_as_percent_of_the_mean_size": 9.5, "mean_absolute_difference_in_changes_between_members_as_percent_of_their_mean_size": 11.0}}}]}